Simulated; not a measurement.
{"material": "Pnma Ru₄Si₃(001) on R-3m Cs₂O(0001)", "family": "metals on semiconductors and insulators", "design": {"substrate": "Cs2O", "film": "Ru4Si3", "fit": 1}, "method": "One abrupt interface between two stoichiometric slabs in vacuum, at 0 K, with the film strained to the substrate. Indices are on the axes of each space group's standard setting. Each crystal was relaxed beforehand in r²SCAN+rVV10 in VASP. The learned potential PET-MAD ranked its faces and endings, and with D3 chose the arrangement, and but for magnetic metals and some other magnets set the film's thinning and inner displacements and each slab's far face, which DFT holds as they are. r²SCAN+rVV10 in our DFT code (PAW, 480 eV, dipole correction) relaxed up to 6 Å on each side of the interface, and the same atoms of each slab alone, for up to three pairs of endings. The values are those of the pair with the highest work of separation less the cost of its two cuts, which is the potential's less what the bare slabs gain in DFT. Band edges are those of the unstrained bulk crystals in HSE06, plus any spin–orbit shift from r²SCAN in VASP, lined up by the atoms' potentials in each slab's middle, and followed to the interface along any field there.", "check_against_measurements": {"summary": "The barriers were compared with published measurements on 249 pairs, whatever face was measured and with a pair's two barriers related by its measured gap, and were 0.45 eV off for electrons and 0.53 for holes (root mean square), with the largest misses on wide gaps. Their differences between two substrates under one metal beat predicting none, though for electrons only narrowly without the gaps of over 5 eV, but those between two metals on one substrate didn't: they were 0.44 eV off against 0.38, though 70% of those measured at 0.2 eV or more had the right sign. The works were compared with those of 62 pairs, mostly from liquid drops on ceramics or glass and then raised by 28% (the median by which the solid metals' calculated surface energies exceed their liquids' measured surface tensions), and were 0.76 J/m² too high on average, most of all on nitrides, SiC and diamond, and their differences were worse than predicting none (1.04 against 0.54 J/m²). The dipole is unchecked. Where two metals' barriers were calculated to differ by 0.65 eV or more, the measured difference was typically a third of that, so a ranking of metals is the calculation's, and may not hold in real contacts. The 25 electron barriers that were calculated at 0.6 eV or less, with 1.5 eV or more for holes, were 0.5 eV too low on average. About a fifth of the library was added after this comparison: most of its magnets, ordered alloys and semimetals, every crystal of over 24 atoms, and those with Pr, Nd or a noble gas. Eleven electron barriers with those metals, seven of them Cr's, were then 0.77 eV off, or 0.43 without Cr on BN, which was 2.2 eV too low. Three more were stopped unfinished.", "properties": {"electron barrier": {"bar": "missed, with an error in a change of substrate of 0.63 eV, against a bar of 0.40 and 1.31 for predicting no change", "least_change_taken_as_resolved": "0.65 eV"}, "hole barrier": {"bar": "missed, with an error in a change of substrate of 0.80 eV, against a bar of 0.40 and 1.71 for predicting no change", "least_change_taken_as_resolved": "0.8 eV"}}, "failed": {"a barrier's change between two metals on one substrate": "an error of 0.44 eV, against a bar of 0.40 and 0.38 for predicting no change", "work of separation": "an error in a change of 1.04 J/m², against a bar of 0.45 and 0.54 for predicting no change"}}, "known_limit": "Against measurements of liquid metals on crystals with a gap, this method's works of separation did worse than predicting no change. They are those of ideal, clean faces, and can be many times the measured ones, above all on diamond, SiC and nitrides. Our DFT code often warns that a k-mesh, which is shifted off Γ, lacks the crystal's symmetry. For 107 bulk crystals with that warning, the HSE06 gaps were within 0.1 eV of VASP's. Its effect on the slabs is untested.", "warnings": ["Only those faces of Ru₄Si₃ that have small cells were tried, so it may have one of lower energy.", "Nothing tests how far the two crystals would react in time, or whether this interface could be grown. Other faces, endings or oxygen contents can give very different values."], "caution": "Some of these results are doubtful; see the notes after them.", "substrate": {"formula": "Cs2O", "space_group": "R-3m", "lattice_lengths_A": [4.155, 4.155, 19.272], "face": "(0001)", "cells_in_the_ending": 1, "outer_planes_before_relaxing": "Cs, O at 1.5 Å", "on_the_relaxed_bare_face": "each element's outermost atom lies at a depth of 0.0 Å for Cs and 1.5 Å for O", "hse06_gap_eV": 2.27, "r2scan_rvv10_gap_without_spin_orbit_coupling_eV": 1.58, "spin_orbit_coupling_included": true, "bare_ionisation_energy_eV": 2.24, "bare_electron_affinity_eV": -0.03}, "film": {"formula": "Ru4Si3", "space_group": "Pnma", "lattice_lengths_A": [5.172, 4.007, 17.111], "face": "(001)", "cells_in_the_ending": 1, "outer_planes_before_relaxing": "RuSi, RuSi at 1.3 Å, RuSi at 2.4 Å", "on_the_relaxed_bare_face": "each element's outermost atom lies at a depth of 0.0 Å for Si and 0.0 Å for Ru", "note": "The lattice lengths are the unstrained crystal's, and the bare levels the strained film's.", "bare_work_function_eV": 4.71}, "fit": "4 cells of Ru₄Si₃(001) on 6 of Cs₂O(0001), with [010] along [1-210], in 89.7 Å² and 166 atoms; the film is strained by +4.3% and +3.7% in the plane and −3.7% along its normal", "values": {"electron_barrier_eV": 1.67, "hole_barrier_eV": 0.6, "work_of_separation_J_per_m2": 0.62, "shortest_distance_across_A": 3.19, "interface_dipole_eV": 3.07}, "standard_errors": {"electron_barrier_eV": 0.2, "hole_barrier_eV": 0.2, "interface_dipole_eV": 0.2}, "definitions": {"electron_barrier_eV": "The substrate's conduction edge less the Fermi level.", "hole_barrier_eV": "The Fermi level less the substrate's valence edge.", "work_of_separation_J_per_m2": "The energy to part the interface into two relaxed slabs, with the film still strained.", "shortest_distance_across_A": "The shortest distance between an atom of the substrate and one of the film.", "interface_dipole_eV": "How far joining raises the film's levels against the substrate's, from where a common vacuum level puts them.", "standard_errors": "Rough allowances for tied endings, a field in a slab, charge in r²SCAN's bands or a semimetal's gap on the k-mesh. They aren't statistical, and leave out the method's own error."}, "search": ["the learned potential PET-MAD, with D3's dispersion, relaxed 48 placings of 3 pairs of endings, and has a work of separation of 0.65 J/m² for this one", "Cs₂O ends, before relaxing and in one cell of its face, in Cs, O at 1.5 Å", "Ru₄Si₃ ends, before relaxing and in one cell of its face, in RuSi, RuSi at 1.3 Å, RuSi at 2.4 Å"], "other_endings": ["in the same DFT with Ru₄Si₃ ending in RuSi, RuSi at 1.1 Å, RuSi at 2.4 Å, which ranks 0.03 J/m² behind: electron barrier 1.67 eV, hole barrier 0.60 eV, dipole +3.02 eV and work of separation 0.63 J/m², with a bare work function of 4.65 eV for Ru₄Si₃ and Ru–Cs nearest across (its joined cell's furthest atom, of Si, moved 0.63 Å; less sure, for charge in r²SCAN's own bands and states deep in a bare slab's gap)", "in the same DFT with Ru₄Si₃ ending in RuSi, Ru at 1.0 Å, Si at 1.5 Å, Ru at 2.3 Å, which ranks 0.08 J/m² behind: electron barrier 1.67 eV, hole barrier 0.60 eV, dipole +2.92 eV and work of separation 0.61 J/m², with a bare work function of 4.56 eV for Ru₄Si₃ and Ru–Cs nearest across (its joined cell's furthest atom, of O, moved 0.49 Å; less sure, for charge in r²SCAN's own bands and states deep in a bare slab's gap)"], "bonding": "shortest distance across 3.19 Å (Ru–Cs, the film's atom first); contacts within 1.17 times their covalent radii and 0.7 Å of both atoms' shortest: Ru–Cs 11.1 per nm² at 3.19–4.54 Å, Si–Cs 7.8 per nm² at 3.51–4.13 Å", "structure": {"cell_A": [[4.155, 0.0, 0.0], [0.0, 21.588, 0.0], [0.0, 0.0, 48.0]], "symbols": "Cs O Cs Cs O Cs Cs O Cs Cs O Cs Cs O Cs Cs O Cs Cs O Cs Cs O Cs Cs O Cs Cs O Cs Cs O Cs Cs O Cs Cs O Cs Cs O Cs Cs O Cs Cs O Cs Cs O Cs Cs O Cs Ru Si Ru Ru Si Ru Ru Si Si Ru Ru Si Si Ru Ru Si Ru Ru Si Ru Ru Si Si Ru Ru Si Si Ru Ru Si Ru Ru Si Ru Ru Si Si Ru Ru Si Si Ru Ru Si Ru Ru Si Ru Ru Si Si Ru Ru Si Si Ru Ru Si Ru Ru Si Ru Ru Si Si Ru Ru Si Si Ru Ru Si Ru Ru Si Ru Ru Si Si Ru Ru Si Si Ru Ru Si Ru Ru Si Ru Ru Si Si Ru Ru Si Si Ru Ru Si Ru Ru Si Ru Ru Si Si Ru Ru Si Si Ru", "substrate_atoms": 54, "positions_from_the_learned_potential_A": [[2.08, 3.6, 7.21], [4.15, 2.41, 8.76], [2.08, 1.2, 10.22], [4.15, 2.4, 13.54], [2.08, 1.2, 15.06], [0.0, 0.0, 16.57], [2.07, 1.21, 19.77], [4.13, 0.08, 21.2], [0.05, 2.41, 22.84], [0.01, 7.2, 7.21], [2.08, 6.01, 8.76], [0.01, 4.8, 10.22], [2.08, 6.0, 13.54], [4.15, 4.8, 15.06], [2.08, 3.6, 16.57], [4.12, 4.77, 19.79], [2.05, 3.57, 21.17], [2.03, 6.01, 22.84], [2.08, 10.8, 7.21], [4.15, 9.61, 8.76], [2.08, 8.4, 10.22], [4.15, 9.59, 13.54], [2.08, 8.4, 15.06], [0.0, 7.2, 16.57], [2.05, 8.36, 19.7], [4.11, 7.19, 21.09], [0.01, 9.59, 22.64], [0.01, 14.39, 7.21], [2.08, 13.21, 8.76], [0.01, 11.99, 10.22], [2.08, 13.19, 13.54], [4.15, 11.99, 15.06], [2.08, 10.79, 16.57], [4.15, 12.05, 19.72], [2.07, 10.81, 21.03], [2.03, 13.19, 22.87], [2.08, 17.99, 7.21], [4.15, 16.81, 8.76], [2.08, 15.59, 10.22], [4.15, 16.79, 13.54], [2.08, 15.59, 15.06], [0.0, 14.39, 16.57], [2.06, 15.54, 19.75], [4.13, 14.41, 21.2], [0.01, 16.86, 22.66], [0.01, 0.0, 7.21], [2.08, 20.4, 8.76], [0.01, 19.19, 10.22], [2.08, 20.39, 13.54], [4.15, 19.19, 15.06], [2.08, 17.99, 16.57], [4.14, 19.28, 19.73], [2.07, 18.0, 20.99], [2.04, 20.4, 22.84], [1.91, 5.15, 40.79], [1.91, 7.96, 40.79], [3.99, 6.2, 40.17], [3.99, 3.37, 39.73], [1.91, 4.44, 38.63], [1.91, 7.1, 38.52], [3.99, 5.32, 37.57], [3.99, 7.9, 37.52], [1.91, 6.19, 36.31], [1.91, 3.55, 36.35], [3.99, 7.11, 35.22], [3.99, 4.47, 35.25], [1.91, 2.77, 34.06], [1.92, 5.32, 34.05], [3.99, 3.54, 33.02], [3.99, 6.02, 32.75], [1.92, 7.18, 31.93], [1.91, 4.48, 31.4], [3.99, 3.34, 30.58], [3.99, 6.29, 30.38], [1.92, 2.6, 29.24], [1.92, 5.49, 29.28], [3.99, 7.24, 28.15], [3.99, 4.45, 28.29], [1.92, 6.13, 27.0], [1.91, 3.61, 26.93], [4.0, 5.27, 26.02], [4.0, 8.09, 26.03], [1.91, 10.55, 40.79], [1.91, 13.36, 40.79], [3.99, 11.59, 40.17], [3.99, 8.76, 39.73], [1.91, 9.84, 38.63], [1.91, 12.5, 38.52], [3.99, 10.72, 37.57], [3.99, 13.3, 37.52], [1.91, 11.59, 36.31], [1.91, 8.95, 36.35], [3.99, 12.51, 35.22], [3.99, 9.87, 35.25], [1.91, 8.17, 34.06], [1.92, 10.71, 34.05], [3.99, 8.94, 33.02], [3.99, 11.41, 32.75], [1.92, 12.58, 31.93], [1.91, 9.88, 31.4], [3.99, 8.74, 30.59], [3.99, 11.67, 30.37], [1.91, 8.0, 29.25], [1.92, 10.88, 29.28], [3.99, 12.64, 28.16], [3.99, 9.84, 28.29], [1.92, 11.53, 27.0], [1.92, 9.0, 26.92], [3.99, 10.66, 26.04], [4.0, 13.49, 26.04], [1.91, 15.95, 40.79], [1.91, 18.76, 40.79], [3.99, 16.99, 40.17], [3.99, 14.16, 39.73], [1.91, 15.24, 38.63], [1.91, 17.9, 38.52], [3.99, 16.11, 37.57], [3.99, 18.69, 37.52], [1.91, 16.99, 36.31], [1.91, 14.35, 36.35], [3.99, 17.91, 35.22], [3.99, 15.27, 35.25], [1.91, 13.57, 34.06], [1.92, 16.11, 34.05], [3.99, 14.33, 33.02], [3.99, 16.81, 32.75], [1.92, 17.97, 31.93], [1.91, 15.27, 31.4], [3.99, 14.12, 30.6], [3.99, 17.09, 30.38], [1.91, 13.39, 29.26], [1.92, 16.29, 29.29], [4.0, 18.04, 28.15], [3.99, 15.23, 28.31], [1.92, 16.91, 27.0], [1.92, 14.4, 26.94], [4.0, 16.02, 26.06], [4.0, 18.88, 26.04], [1.91, 21.35, 40.79], [1.91, 2.56, 40.79], [3.99, 0.8, 40.17], [3.99, 19.56, 39.73], [1.91, 20.63, 38.63], [1.91, 1.71, 38.52], [3.99, 21.51, 37.57], [3.99, 2.5, 37.52], [1.91, 0.8, 36.31], [1.91, 19.75, 36.35], [3.99, 1.71, 35.22], [3.99, 20.67, 35.25], [1.91, 18.96, 34.06], [1.92, 21.51, 34.05], [3.99, 19.73, 33.02], [3.99, 0.62, 32.75], [1.92, 1.78, 31.93], [1.91, 20.67, 31.4], [3.99, 19.54, 30.58], [3.99, 0.89, 30.37], [1.91, 18.8, 29.25], [1.92, 0.09, 29.28], [4.0, 1.83, 28.15], [3.99, 20.64, 28.29], [1.92, 0.73, 26.98], [1.92, 19.8, 26.93], [4.0, 21.43, 26.01], [3.99, 2.72, 26.04]], "relaxed_positions_A": [[2.08, 3.6, 7.21], [4.15, 2.41, 8.76], [2.08, 1.2, 10.22], [4.15, 2.4, 13.54], [2.08, 1.2, 15.06], [0.0, 0.0, 16.57], [2.08, 1.19, 19.85], [4.15, 0.06, 21.32], [0.01, 2.43, 22.88], [0.01, 7.2, 7.21], [2.08, 6.01, 8.76], [0.01, 4.8, 10.22], [2.08, 6.0, 13.54], [4.15, 4.8, 15.06], [2.08, 3.6, 16.57], [4.13, 4.77, 19.81], [2.05, 3.57, 21.22], [2.04, 6.0, 22.83], [2.08, 10.8, 7.21], [4.15, 9.61, 8.76], [2.08, 8.4, 10.22], [4.15, 9.59, 13.54], [2.08, 8.4, 15.06], [0.0, 7.2, 16.57], [2.07, 8.39, 19.76], [4.14, 7.19, 21.14], [0.02, 9.54, 22.76], [0.01, 14.39, 7.21], [2.08, 13.21, 8.76], [0.01, 11.99, 10.22], [2.08, 13.19, 13.54], [4.15, 11.99, 15.06], [2.08, 10.79, 16.57], [4.14, 12.01, 19.83], [2.07, 10.79, 21.19], [2.06, 13.23, 22.91], [2.08, 17.99, 7.21], [4.15, 16.81, 8.76], [2.08, 15.59, 10.22], [4.15, 16.79, 13.54], [2.08, 15.59, 15.06], [0.0, 14.39, 16.57], [2.08, 15.54, 19.77], [4.16, 14.4, 21.23], [0.02, 16.86, 22.66], [0.01, 0.0, 7.21], [2.08, 20.4, 8.76], [0.01, 19.19, 10.22], [2.08, 20.39, 13.54], [4.15, 19.19, 15.06], [2.08, 17.99, 16.57], [4.14, 19.29, 19.77], [2.07, 18.0, 21.02], [2.04, 20.39, 22.91], [1.91, 5.15, 40.85], [1.91, 7.96, 40.84], [3.99, 6.19, 40.23], [3.99, 3.36, 39.79], [1.91, 4.44, 38.69], [1.91, 7.1, 38.57], [3.99, 5.32, 37.63], [3.99, 7.9, 37.58], [1.91, 6.19, 36.37], [1.91, 3.55, 36.4], [3.99, 7.11, 35.28], [3.99, 4.47, 35.31], [1.91, 2.77, 34.12], [1.92, 5.31, 34.11], [3.99, 3.53, 33.08], [3.99, 6.01, 32.81], [1.92, 7.17, 31.99], [1.91, 4.48, 31.46], [3.99, 3.36, 30.62], [3.99, 6.3, 30.41], [1.92, 2.62, 29.3], [1.92, 5.46, 29.31], [3.99, 7.29, 28.23], [3.99, 4.44, 28.29], [1.92, 6.13, 27.02], [1.92, 3.5, 26.98], [4.0, 5.36, 26.06], [4.0, 8.04, 26.06], [1.91, 10.55, 40.85], [1.91, 13.35, 40.84], [3.99, 11.59, 40.23], [3.99, 8.76, 39.79], [1.91, 9.83, 38.69], [1.91, 12.5, 38.57], [3.99, 10.71, 37.63], [3.99, 13.29, 37.58], [1.91, 11.58, 36.37], [1.91, 8.95, 36.4], [3.99, 12.5, 35.28], [3.99, 9.87, 35.31], [1.91, 8.16, 34.12], [1.92, 10.71, 34.11], [3.99, 8.93, 33.08], [3.99, 11.41, 32.81], [1.92, 12.57, 31.99], [1.91, 9.87, 31.46], [3.99, 8.76, 30.62], [3.99, 11.68, 30.41], [1.91, 8.01, 29.3], [1.92, 10.85, 29.3], [3.99, 12.69, 28.24], [3.99, 9.83, 28.29], [1.91, 11.52, 27.02], [1.92, 8.89, 26.97], [3.99, 10.78, 26.08], [3.99, 13.45, 26.08], [1.91, 15.94, 40.85], [1.91, 18.75, 40.84], [3.99, 16.98, 40.23], [3.99, 14.16, 39.79], [1.91, 15.23, 38.69], [1.91, 17.89, 38.57], [3.99, 16.11, 37.63], [3.99, 18.69, 37.58], [1.91, 16.98, 36.37], [1.91, 14.34, 36.4], [3.99, 17.9, 35.28], [3.99, 15.26, 35.31], [1.91, 13.56, 34.12], [1.92, 16.11, 34.11], [3.99, 14.33, 33.08], [3.99, 16.81, 32.81], [1.92, 17.97, 31.99], [1.91, 15.27, 31.46], [3.99, 14.13, 30.63], [3.99, 17.09, 30.41], [1.91, 13.4, 29.31], [1.91, 16.26, 29.31], [3.99, 18.09, 28.23], [3.99, 15.23, 28.31], [1.91, 16.92, 27.02], [1.91, 14.3, 26.99], [3.99, 16.11, 26.09], [3.99, 18.85, 26.07], [1.91, 21.34, 40.85], [1.91, 2.56, 40.84], [3.99, 0.79, 40.23], [3.99, 19.55, 39.79], [1.91, 20.63, 38.69], [1.91, 1.7, 38.57], [3.99, 21.51, 37.63], [3.99, 2.5, 37.58], [1.91, 0.79, 36.37], [1.91, 19.74, 36.4], [3.99, 1.71, 35.28], [3.99, 20.66, 35.31], [1.91, 18.96, 34.12], [1.92, 21.5, 34.11], [3.99, 19.73, 33.08], [3.99, 0.62, 32.81], [1.92, 1.78, 31.99], [1.91, 20.67, 31.46], [3.99, 19.55, 30.62], [3.99, 0.9, 30.41], [1.92, 18.81, 29.3], [1.92, 0.07, 29.3], [3.99, 1.9, 28.22], [3.99, 20.63, 28.3], [1.92, 0.73, 27.02], [1.91, 19.7, 26.98], [4.0, 21.53, 26.07], [3.99, 2.68, 26.06]], "largest_force_eV_per_A": 0.021}, "notes_on_the_results": {"warnings": ["Alone, the slab of Cs₂O has states deep in its gap, as a face that isn't fully reconstructed does. Its bare levels, the dipole and the work may therefore be far from a real surface's, and so may the line-up where the crystals hardly bond.", "The Fermi level has reached r²SCAN's own valence band, whose carriers hold it back, so the barriers are less sure. The edges are read just behind the relaxed atoms."]}, "run_times": ["structure search with the learned potential PET-MAD and D3 (166 atoms): 334 s on 16 vCPUs (AMD EPYC).", "r²SCAN+rVV10 potentials and edges of a bulk crystal in our DFT code (3 atoms): 3 s on 16 vCPUs (AMD EPYC).", "HSE06 band edges of a bulk crystal in our DFT code (3 atoms): 13 s on 16 vCPUs (Intel Xeon).", "r²SCAN+rVV10 relaxation of a slab in our DFT code, 6 runs (112 to 166 atoms): 212 to 2,271 s each on 16 vCPUs (AMD EPYC, Intel Xeon).", "r²SCAN+rVV10 single point of a slab in our DFT code, 3 runs (166 atoms): 256 to 321 s each on 60 vCPUs (AMD EPYC, Intel Xeon).", "r²SCAN+rVV10 relaxation of a slab in our DFT code (54 atoms): 203 s on 16 vCPUs (AMD EPYC).", "r²SCAN+rVV10 single point of a slab in our DFT code (54 atoms): 221 s on 16 vCPUs (Intel Xeon).", "r²SCAN+rVV10 single point of a slab in our DFT code, 3 runs (112 atoms): 170 to 207 s each on 16 vCPUs (AMD EPYC)."]}